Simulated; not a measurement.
{"property": "segregation of a dopant, solute or vacancy to a planar fault", "host": "MoSi2", "host_structure": "C11b", "fault": "stacking fault on (1 1 0), with a shift of 1/4[1 -1 1]", "guest": "Mg on a site of Mo", "series": ["Guests on sites of Mo at the stacking fault on (1 1 0), with a shift of 1/4[1 -1 1] in C11b MoSi2"], "definition": "A segregation energy is that of the cell with the guest at a site, less that with it at the reference, 12.4 Å from the fault's middle. A negative one means that the fault binds the guest.", "method": "r²SCAN, with plane waves and PAW, in a fixed periodic cell of 132 sites, in which the faults lie 25 Å apart and the guest 9.0 Å from its images. The learned potential PET-MAD, which knows no charge, relaxed 15 starts, with the guest or its neighbours pushed off each site. r²SCAN relaxed every atom, from each ideal site, keeping each start's symmetry. The plane waves faded out smoothly about a cutoff of 450 eV, with Gaussian smearing of 0.2 eV, and energies are taken to zero width. It was relaxed on 3×3×1 k-points, and its energy is on 8×8×2. The DFT code's search for lower electronic states ran on each final structure, on the coarser mesh, and included magnetic ones. PBEsol and RPBE repeated the main sites as single points on r²SCAN's structures, at 300 and 300 eV. The structures were scaled by 0.998 for PBEsol and 1.010 for RPBE, which brings the pure host to that functional's own volume. There is no spin–orbit coupling, and no vibration or temperature. Neighbours are listed out to 3.14 Å, or to 1.22 times the nearest one's distance if that is more.", "known_errors": "These segregation energies haven't been checked against measurements. Wider or longer cells, or denser k-meshes, moved the energies of ten substitutional solutes in nonmagnetic elemental metals by 0.005 eV (5%) on average, and at most by 0.02. Larger cells weren't tried in compounds. A search with three times the starts and no symmetry changed one of 13 cases drawn at random, none of them an interstitial, by over 0.01 eV. That was Ni in TiN, by 0.06, which can leave its site in several directions. A metal's expansion is an estimate, corrected by the finer mesh's stress and a guessed stiffness, and can differ by 0.05 Å from its relaxed structure's.", "segregation_energy_on_the_site_nearest_the_fault's_middle_eV": {"r2SCAN": 0.225, "PBEsol": 0.25, "RPBE": 0.227}, "agreement": "The methods agree on the sign. They span 0.025, or 11% of their mean size.", "lowest_site_near_the_fault": {"height_ang": -3.35, "segregation_energy_eV": {"r2SCAN": -0.171, "PBEsol": -0.136, "RPBE": -0.146}}, "sites": [{"height_ang": -1.1, "segregation_energy_eV": {"r2SCAN": 0.225, "PBEsol": 0.25, "RPBE": 0.227}, "r2SCAN": {"without_the_guest": {"neighbours_ang": "2 Si at 2.573, 4 Si at 2.595, 2 Si at 2.606, 2 Si at 2.630", "bader_charge_e": 0.14}, "neighbours_ang": "4 Si at 2.598, 4 Si at 2.603, 2 Si at 2.694, 2 Mo at 3.163", "move_off_the_site_ang": 0.01, "bader_charge_e": 1.63, "segregation_on_the_coarser_mesh_eV": 0.143}}, {"height_ang": -3.35, "segregation_energy_eV": {"r2SCAN": -0.171, "PBEsol": -0.136, "RPBE": -0.146}, "r2SCAN": {"without_the_guest": {"neighbours_ang": "2 Si at 2.596, 2 Si at 2.601, 2 Si at 2.607, 2 Si at 2.612, 2 Si at 2.623", "bader_charge_e": 0.16}, "neighbours_ang": "2 Si at 2.646, 2 Si at 2.656, 2 Si at 2.662, 2 Si at 2.674, 2 Si at 2.681, 2 Mo at 3.170, 2 Mo at 3.191", "move_off_the_site_ang": 0.03, "bader_charge_e": 1.63, "segregation_on_the_coarser_mesh_eV": -0.17}}, {"height_ang": -5.61, "segregation_energy_eV": {"r2SCAN": 0.026}, "r2SCAN": {"without_the_guest": {"neighbours_ang": "2 Si at 2.597, 4 Si at 2.603, 2 Si at 2.609, 2 Si at 2.624", "bader_charge_e": 0.16}, "neighbours_ang": "2 Si at 2.660, 4 Si at 2.667, 2 Si at 2.681, 2 Si at 2.685, 2 Mo at 3.177, 2 Mo at 3.201", "move_off_the_site_ang": 0.01, "bader_charge_e": 1.63, "segregation_on_the_coarser_mesh_eV": 0.035}}, {"height_ang": -10.15, "segregation_energy_eV": {"r2SCAN": 0.007}, "r2SCAN": {"without_the_guest": {"neighbours_ang": "8 Si at 2.604, 2 Si at 2.622", "bader_charge_e": 0.16}, "neighbours_ang": "2 Si at 2.658, 4 Si at 2.667, 4 Si at 2.686, 2 Mo at 3.183, 2 Mo at 3.193", "move_off_the_site_ang": 0.01, "bader_charge_e": 1.63, "segregation_on_the_coarser_mesh_eV": 0.005}}, {"height_ang": -12.41, "role": "the reference", "stands_at_eV": 0.0, "r2SCAN": {"without_the_guest": {"neighbours_ang": "8 Si at 2.604, 2 Si at 2.622", "bader_charge_e": 0.16}, "neighbours_ang": "2 Si at 2.659, 4 Si at 2.666, 4 Si at 2.686, 4 Mo at 3.188", "move_off_the_site_ang": 0.0, "bader_charge_e": 1.63}}], "relaxation_volume_at_the_reference_from_the_cell's_pressure_r2SCAN_ang3": 5.5, "clean_fault_r2SCAN": {"energy_mJ_per_m2": 323, "expansion_along_the_normal_ang": -0.08, "volume_for_each_site_ang3": 13.32}, "perfect_crystal_r2SCAN": {"space_group": "I4/mmm (139)", "unstrained_cell_to_which_the_indices_refer": {"a_ang": 3.202, "b_ang": 3.202, "c_ang": 7.818, "alpha": 90.0, "beta": 90.0, "gamma": 90.0}, "bulk_modulus_at_fixed_shape_and_sites_GPa": 222}, "structures_r2SCAN": {"about": "The atoms are those nearest the guest, in Å from it, with z along the fault's normal.", "cell_ang": [[9.035, 0.0, 0.0], [4.496, 7.837, 0.0], [-2.259, 0.0, 24.824]], "at_a_height_of_-1.1_ang": ["Mg 0.000 0.000 0.000", "Si 0.009 -1.327 2.231", "Si -0.009 1.325 2.234", "Si -2.226 -1.342 0.021", "Si 2.227 1.342 0.022", "Si -1.139 -0.656 -2.246", "Si -0.025 -2.603 0.001", "Si 1.138 0.655 -2.249", "Si 0.027 2.604 -0.001", "Si -2.330 1.353 0.007", "Si 2.329 -1.353 0.007", "Mo -2.252 -0.009 2.220", "Mo 2.252 0.009 2.221", "Mo -1.148 1.956 -2.230", "Mo 1.148 -1.956 -2.230", "Si -2.252 2.607 2.236", "Si 2.252 -2.607 2.237", "Si -2.271 -2.599 2.233", "Si 2.272 2.599 2.234", "Si -1.129 -3.271 -2.250", "Si 1.129 3.271 -2.251", "Si -3.412 0.648 -2.245", "Si 3.412 -0.649 -2.245", "Mo 0.000 0.000 -4.504", "Mo -2.248 -3.918 0.008", "Mo -4.517 0.000 0.022", "Mo 3.389 1.964 -2.253", "Mo -3.389 -1.965 -2.254", "Mo -2.269 3.918 0.016", "Si -1.150 0.650 4.474"], "at_the_reference": ["Mg 0.000 0.000 0.000", "Si -2.301 -1.332 0.000", "Si 2.301 1.332 0.000", "Si -0.036 2.666 0.000", "Si -2.295 1.358 0.000", "Si 2.295 -1.358 0.000", "Si 0.036 -2.666 0.000", "Si -1.125 -0.651 -2.351", "Si 1.125 0.651 2.351", "Si -1.125 -0.652 2.351", "Si 1.125 0.652 -2.351", "Mo -1.128 1.948 2.257", "Mo 1.128 -1.948 -2.257", "Mo -1.128 1.948 -2.257", "Mo 1.128 -1.948 2.257", "Si -3.399 0.642 2.275", "Si 1.134 3.268 2.275", "Si -3.399 0.643 -2.275", "Si 1.134 3.268 -2.275", "Si -1.134 -3.268 2.275", "Si 3.399 -0.643 2.275", "Si -1.134 -3.268 -2.275", "Si 3.399 -0.642 -2.275", "Mo -3.378 -1.957 2.271", "Mo -3.378 -1.956 -2.271", "Mo 3.378 1.956 2.271", "Mo 3.378 1.957 -2.271", "Mo 2.248 3.918 0.000", "Mo 4.517 0.000 0.000", "Mo 0.000 0.000 -4.553"]}, "run_times": ["r²SCAN relaxation of the perfect crystal, in the DFT code (3 atoms): 56 s on 8 vCPUs (AMD EPYC).", "a search of a boundary's structures on the learned potential PET-MAD (33 atoms): 34 s on 16 vCPUs (Intel Xeon).", "r²SCAN relaxation of a fault, with single points of it and of the perfect crystal, in the DFT code (33 atoms): 749 s on 16 vCPUs (AMD EPYC).", "a search of a guest's sites and forms on the learned potential PET-MAD (132 atoms): 45 s on 16 vCPUs (AMD EPYC).", "r²SCAN runs of the wide cell without a guest, in the DFT code, 2 runs (132 atoms): 256 to 306 s each on 16 vCPUs (AMD EPYC, Intel Xeon).", "r²SCAN relaxation and single point of a guest at one site, in the DFT code, 5 runs (132 atoms): 651 to 1,336 s each on 16 vCPUs (AMD EPYC, Intel Xeon).", "PBEsol search for the perfect crystal's volume, in the DFT code (3 atoms): 12 s on 8 vCPUs (AMD EPYC).", "PBEsol single points on r²SCAN's structures, in the DFT code, 3 runs (132 atoms): 374 to 674 s each on 16 vCPUs (Intel Xeon, Intel Xeon Platinum 8488C).", "RPBE search for the perfect crystal's volume, in the DFT code (3 atoms): 15 s on 8 vCPUs (AMD EPYC).", "RPBE single points on r²SCAN's structures, in the DFT code, 3 runs (132 atoms): 241 to 443 s each on 16 vCPUs (AMD EPYC, Intel Xeon 6975P-C)."]}